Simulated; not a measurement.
{"material": "amorphous Mg₄₂Al₃₃Si₂₅ oxide", "family": "silicate, aluminate and oxynitride glasses", "design": {"Al": 33, "Mg": 42, "Sr": 0, "La": 0, "Y": 0, "Sc": 0, "Ta": 0, "Ti": 0, "nitrogen": 0}, "nominal_atomic_percent": {"Mg": 17.39, "Al": 13.66, "Si": 10.35, "O": 58.59}, "method": "One small cell of this glass, which a learned potential quenched from the melt. r²SCAN in the DFT code relaxed the atoms without spin, in a cell whose volume the potential had set, and HSE06 was run on the result. A gap lies between a cell's highest filled and lowest empty levels at Γ, so tail and defect states count. The formation energy is from the elements' crystals and O₂ and N₂ molecules, with no correction. The quench is many orders of magnitude faster than any real melt's, and the glass has no hydrogen or pores, so a deposited film may be denser or lighter. This composition may crystallise or unmix when it is really melted.", "check_against_measurements": "None of these values has been checked against measurements.", "atoms_in_the_cell": {"Al": 12, "Mg": 14, "O": 48, "Si": 8}, "shows_crystalline_order": false, "formation_energy_ev_per_atom": -3.017, "r2scan_gap_ev": 4.238, "hse06_gap_ev": 5.333, "relaxation": {"converged": true, "steps": 4, "energy_change_ev": -0.044, "largest_force_left_ev_per_angstrom": 0.052}, "structure_from_the_learned_potential": {"cubic_cell_side_angstrom": 9.979, "positions_angstrom": {"Al": [[0.36, 2.169, 0.507], [8.706, 3.449, 8.144], [9.401, 2.861, 4.867], [1.762, 7.779, 9.611], [8.384, 9.902, 5.561], [4.321, 9.445, 9.029], [1.356, 9.68, 1.941], [7.41, 6.737, 5.401], [5.715, 0.911, 6.695], [4.555, 8.516, 6.098], [8.262, 0.596, 8.58], [3.868, 0.213, 3.675]], "Mg": [[5.609, 2.623, 8.897], [9.659, 7.82, 7.296], [3.254, 7.388, 2.57], [1.384, 0.505, 5.227], [5.435, 0.091, 1.448], [4.699, 5.781, 5.843], [0.194, 5.652, 3.31], [8.904, 7.566, 0.832], [6.457, 1.776, 3.673], [0.892, 4.581, 7.068], [6.584, 8.553, 3.616], [3.359, 2.239, 1.099], [3.64, 5.07, 8.891], [2.471, 3.566, 4.012]], "O": [[9.531, 1.101, 4.913], [3.682, 4.229, 5.398], [4.554, 1.038, 9.866], [4.633, 1.507, 2.75], [7.934, 9.842, 0.164], [4.71, 3.881, 0.232], [4.652, 2.313, 7.085], [5.766, 7.54, 5.267], [7.095, 7.581, 1.921], [1.275, 3.643, 0.653], [6.362, 5.102, 5.162], [9.918, 5.872, 1.333], [7.114, 0.295, 2.568], [4.635, 8.792, 2.921], [1.086, 8.71, 5.856], [5.238, 8.476, 0.228], [8.733, 9.577, 7.258], [4.208, 0.099, 5.374], [3.465, 4.061, 2.43], [6.2, 4.341, 2.541], [2.303, 2.164, 5.631], [6.897, 1.485, 7.97], [6.786, 0.713, 5.308], [5.152, 5.752, 7.799], [8.265, 5.814, 3.905], [2.612, 3.853, 7.738], [5.237, 9.345, 7.515], [1.675, 1.089, 0.909], [9.069, 1.823, 1.66], [7.116, 4.135, 8.448], [6.868, 6.436, 9.677], [9.815, 4.722, 8.807], [7.805, 3.143, 4.08], [9.606, 9.224, 2.028], [3.319, 7.261, 5.971], [2.141, 0.12, 3.447], [1.802, 6.817, 3.887], [2.07, 5.971, 9.657], [7.741, 6.47, 7.156], [4.75, 6.232, 1.467], [2.865, 8.653, 8.637], [9.343, 3.447, 6.53], [0.071, 7.823, 9.213], [9.354, 2.0, 8.982], [0.78, 6.31, 6.338], [8.181, 8.284, 4.891], [0.584, 3.865, 4.029], [2.097, 8.239, 1.303]], "Si": [[1.745, 7.295, 5.468], [8.455, 0.346, 1.64], [5.988, 7.204, 0.84], [0.737, 5.094, 0.154], [4.797, 4.573, 1.728], [6.729, 5.713, 8.205], [3.332, 3.073, 6.494], [7.159, 4.609, 3.867]]}}, "structure_relaxed_by_dft": {"cubic_cell_side_angstrom": 9.979, "positions_angstrom": {"Al": [[0.356, 2.173, 0.511], [8.71, 3.455, 8.141], [9.397, 2.861, 4.864], [1.774, 7.79, 9.61], [8.393, 9.897, 5.561], [4.333, 9.436, 9.016], [1.35, 9.684, 1.95], [7.4, 6.736, 5.402], [5.714, 0.908, 6.69], [4.547, 8.517, 6.104], [8.264, 0.599, 8.572], [3.866, 0.207, 3.684]], "Mg": [[5.611, 2.621, 8.89], [9.669, 7.827, 7.308], [3.242, 7.403, 2.581], [1.394, 0.503, 5.239], [5.438, 0.087, 1.447], [4.688, 5.786, 5.844], [0.188, 5.656, 3.314], [8.92, 7.577, 0.824], [6.465, 1.756, 3.676], [0.889, 4.58, 7.067], [6.586, 8.543, 3.614], [3.358, 2.228, 1.097], [3.627, 5.068, 8.89], [2.461, 3.571, 4.023]], "O": [[9.534, 1.103, 4.91], [3.676, 4.231, 5.398], [4.565, 1.034, 9.865], [4.637, 1.505, 2.763], [7.933, 9.844, 0.153], [4.702, 3.869, 0.238], [4.651, 2.316, 7.077], [5.757, 7.536, 5.265], [7.108, 7.561, 1.924], [1.273, 3.647, 0.649], [6.357, 5.096, 5.174], [9.925, 5.88, 1.337], [7.117, 0.283, 2.562], [4.641, 8.792, 2.927], [1.085, 8.713, 5.857], [5.25, 8.474, 0.227], [8.738, 9.579, 7.254], [4.204, 0.098, 5.38], [3.474, 4.061, 2.439], [6.194, 4.348, 2.546], [2.298, 2.177, 5.625], [6.894, 1.487, 7.968], [6.786, 0.696, 5.308], [5.145, 5.75, 7.808], [8.265, 5.804, 3.924], [2.615, 3.848, 7.735], [5.255, 9.343, 7.51], [1.673, 1.089, 0.909], [9.062, 1.823, 1.659], [7.11, 4.131, 8.443], [6.88, 6.431, 9.673], [9.81, 4.74, 8.803], [7.795, 3.14, 4.076], [9.602, 9.225, 2.01], [3.31, 7.261, 5.979], [2.145, 0.131, 3.448], [1.802, 6.803, 3.899], [2.065, 5.973, 9.652], [7.73, 6.471, 7.153], [4.752, 6.233, 1.458], [2.879, 8.645, 8.625], [9.333, 3.46, 6.524], [0.087, 7.843, 9.221], [9.353, 2.007, 8.982], [0.784, 6.311, 6.343], [8.177, 8.28, 4.892], [0.575, 3.868, 4.016], [2.107, 8.257, 1.3]], "Si": [[1.738, 7.295, 5.476], [8.451, 0.343, 1.628], [6.005, 7.199, 0.834], [0.73, 5.099, 0.153], [4.797, 4.576, 1.724], [6.727, 5.71, 8.2], [3.328, 3.072, 6.488], [7.158, 4.61, 3.877]]}}, "run_times": ["a learned potential's quench at 7 K/ps in LAMMPS, 4 melts to a run, 4 runs (396 atoms): 4,157 to 4,223 s each on 4 vCPUs (AMD EPYC).", "a learned potential's quench of 6 small cells in LAMMPS (77 atoms): 293 s on 4 vCPUs (AMD EPYC).", "r²SCAN relaxation, 6 runs (77 to 82 atoms): 19 to 40 s each on 16 vCPUs (Intel Xeon).", "r²SCAN single point, 6 runs (77 to 82 atoms): 8 to 19 s each on 16 vCPUs (Intel Xeon).", "HSE06 single point, 6 runs (77 to 82 atoms): 20 to 64 s each on 16 vCPUs (Intel Xeon)."]}